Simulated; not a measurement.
{"series": "Diffusion of Ar along grain boundaries of Mo (bcc)", "what_changes": "the boundary", "about": "These values are gathered from the members' own records, and the series may have further members that aren't given here. A pair of members is compared in the methods that have both. The methods disagree on it if two put it in opposite orders, each by more than any stated margin, and it's otherwise too close to tell if one is within that margin. Signs are counted likewise. A percentage is null where the mean size is within the margin. Agreement between methods doesn't show that they're right.", "quantities": [{"quantity": "activation energy in the easiest direction, in eV", "methods_and_checks": ["r²SCAN forms and saddles in the DFT code, from a learned potential's search, with the other methods as single points on those structures, scaled to their own lattices. They're at 0 K, with one defect in a small periodic cell. Each activation energy counts from the lowest state in its own cell, so a boundary that binds the mover can have a higher one than the crystal and still carry more. H, B, C, N and O were made to travel only as interstitials. This sort missed its lab check, of activation energies in metals. Differences between guests in one metal were off by 0.41 eV, or 148% of their measured size. Differences between metals' self-diffusion were off by 0.50 eV, or 54% of their measured size. Most guests' measurements are of the triple product, which includes segregation, and were compared with the route's top over the guest in the perfect crystal. The median of three of our higher-energy boundaries stood for a polycrystal. Each was taken in its easiest direction, though a real polycrystal needs the harder ones too."], "members": [{"member": "Σ3 (112)[1-10] symmetric tilt boundary", "r²SCAN": 3.53, "PBEsol": 3.73, "RPBE": 3.37}, {"member": "Σ5 (310)[001] symmetric tilt boundary", "r²SCAN": 2.18, "PBEsol": 2.03, "RPBE": 2.17}, {"member": "Σ3 (111)[1-10] symmetric tilt boundary", "r²SCAN": 1.55, "PBEsol": 1.68, "RPBE": 1.67}, {"member": "Σ9 (114)[1-10] symmetric tilt boundary", "r²SCAN": 2.46, "PBEsol": 2.22, "RPBE": 2.51}, {"member": "Σ5 (210)[001] symmetric tilt boundary", "note": "For Ar in place of Mo, with one Mo vacancy, at the boundary: in this narrow cell it can travel through its periodic image, by a closed row of displaced atoms or by leaving a part of itself behind, which is no lone defect's route. Such forms, and the hops whose proposed paths do so, were set aside. For Ar as an interstitial, or on a site beside an interstitial Mo atom, at the boundary: in this narrow cell it can travel through its periodic image, by a closed row of displaced atoms or by leaving a part of itself behind, which is no lone defect's route. Such forms, and the hops whose proposed paths do so, were set aside. ", "r²SCAN": 2.09, "PBEsol": 1.87, "RPBE": 2.16}], "agreement": {"margin": 0.05, "all methods": {"on_each_member's_sign": {"agree": 5, "disagree": 0}, "on_each_pair's_order": {"agree": 9, "disagree": 0, "too_close_to_tell": 1}}, "PBEsol against r²SCAN": {"on_each_member's_sign": {"agree": 5, "disagree": 0}, "on_each_pair's_order": {"agree": 10, "disagree": 0}, "mean_difference": -0.056, "mean_absolute_difference_as_percent_of_the_mean_size": 8.0, "mean_absolute_difference_in_changes_between_members_as_percent_of_their_mean_size": 28.4}, "RPBE against r²SCAN": {"on_each_member's_sign": {"agree": 5, "disagree": 0}, "on_each_pair's_order": {"agree": 9, "disagree": 0, "too_close_to_tell": 1}, "mean_difference": 0.014, "mean_absolute_difference_as_percent_of_the_mean_size": 3.5, "mean_absolute_difference_in_changes_between_members_as_percent_of_their_mean_size": 14.8}}}, {"quantity": "segregation energy of the lowest state, in eV (negative where it's bound)", "methods_and_checks": ["r²SCAN forms and saddles in the DFT code, from a learned potential's search, with the other methods as single points on those structures, scaled to their own lattices. They're at 0 K, with one defect in a small periodic cell. Each activation energy counts from the lowest state in its own cell, so a boundary that binds the mover can have a higher one than the crystal and still carry more. H, B, C, N and O were made to travel only as interstitials. This sort missed its lab check, of activation energies in metals. Differences between guests in one metal were off by 0.41 eV, or 148% of their measured size. Differences between metals' self-diffusion were off by 0.50 eV, or 54% of their measured size. Most guests' measurements are of the triple product, which includes segregation, and were compared with the route's top over the guest in the perfect crystal. The median of three of our higher-energy boundaries stood for a polycrystal. Each was taken in its easiest direction, though a real polycrystal needs the harder ones too."], "members": [{"member": "Σ3 (112)[1-10] symmetric tilt boundary", "r²SCAN": -0.74, "PBEsol": -0.54, "RPBE": -0.59}, {"member": "Σ5 (310)[001] symmetric tilt boundary", "r²SCAN": -1.83, "PBEsol": -1.5, "RPBE": -1.6}, {"member": "Σ3 (111)[1-10] symmetric tilt boundary", "r²SCAN": -1.9, "PBEsol": -1.6, "RPBE": -1.7}, {"member": "Σ9 (114)[1-10] symmetric tilt boundary", "r²SCAN": -2.71, "PBEsol": -2.24, "RPBE": -2.44}, {"member": "Σ5 (210)[001] symmetric tilt boundary", "note": "For Ar in place of Mo, with one Mo vacancy, at the boundary: in this narrow cell it can travel through its periodic image, by a closed row of displaced atoms or by leaving a part of itself behind, which is no lone defect's route. Such forms, and the hops whose proposed paths do so, were set aside. For Ar as an interstitial, or on a site beside an interstitial Mo atom, at the boundary: in this narrow cell it can travel through its periodic image, by a closed row of displaced atoms or by leaving a part of itself behind, which is no lone defect's route. Such forms, and the hops whose proposed paths do so, were set aside. ", "r²SCAN": -2.46, "PBEsol": -1.91, "RPBE": -2.23}], "agreement": {"margin": 0.05, "all methods": {"on_each_member's_sign": {"agree": 5, "disagree": 0}, "on_each_pair's_order": {"agree": 10, "disagree": 0}}, "PBEsol against r²SCAN": {"on_each_member's_sign": {"agree": 5, "disagree": 0}, "on_each_pair's_order": {"agree": 10, "disagree": 0}, "mean_difference": 0.37, "mean_absolute_difference_as_percent_of_the_mean_size": 19.2, "mean_absolute_difference_in_changes_between_members_as_percent_of_their_mean_size": 19.0}, "RPBE against r²SCAN": {"on_each_member's_sign": {"agree": 5, "disagree": 0}, "on_each_pair's_order": {"agree": 10, "disagree": 0}, "mean_difference": 0.216, "mean_absolute_difference_as_percent_of_the_mean_size": 11.2, "mean_absolute_difference_in_changes_between_members_as_percent_of_their_mean_size": 5.9}}}, {"quantity": "activation energy in the easiest direction less the perfect crystal's, in eV", "methods_and_checks": ["r²SCAN forms and saddles in the DFT code, from a learned potential's search, with the other methods as single points on those structures, scaled to their own lattices. They're at 0 K, with one defect in a small periodic cell. Each activation energy counts from the lowest state in its own cell, so a boundary that binds the mover can have a higher one than the crystal and still carry more. H, B, C, N and O were made to travel only as interstitials. This sort missed its lab check, of activation energies in metals. Differences between guests in one metal were off by 0.41 eV, or 148% of their measured size. Differences between metals' self-diffusion were off by 0.50 eV, or 54% of their measured size. Most guests' measurements are of the triple product, which includes segregation, and were compared with the route's top over the guest in the perfect crystal. The median of three of our higher-energy boundaries stood for a polycrystal. Each was taken in its easiest direction, though a real polycrystal needs the harder ones too."], "members": [{"member": "Σ3 (112)[1-10] symmetric tilt boundary", "r²SCAN": -0.23, "PBEsol": -0.06, "RPBE": -0.08}, {"member": "Σ5 (310)[001] symmetric tilt boundary", "r²SCAN": -1.57, "PBEsol": -1.76, "RPBE": -1.28}, {"member": "Σ3 (111)[1-10] symmetric tilt boundary", "r²SCAN": -2.2, "PBEsol": -2.11, "RPBE": -1.78}, {"member": "Σ9 (114)[1-10] symmetric tilt boundary", "r²SCAN": -1.29, "PBEsol": -1.57, "RPBE": -0.94}, {"member": "Σ5 (210)[001] symmetric tilt boundary", "note": "For Ar in place of Mo, with one Mo vacancy, at the boundary: in this narrow cell it can travel through its periodic image, by a closed row of displaced atoms or by leaving a part of itself behind, which is no lone defect's route. Such forms, and the hops whose proposed paths do so, were set aside. For Ar as an interstitial, or on a site beside an interstitial Mo atom, at the boundary: in this narrow cell it can travel through its periodic image, by a closed row of displaced atoms or by leaving a part of itself behind, which is no lone defect's route. Such forms, and the hops whose proposed paths do so, were set aside. ", "r²SCAN": -1.66, "PBEsol": -1.92, "RPBE": -1.29}], "agreement": {"margin": 0.05, "all methods": {"on_each_member's_sign": {"agree": 5, "disagree": 0}, "on_each_pair's_order": {"agree": 9, "disagree": 0, "too_close_to_tell": 1}}, "PBEsol against r²SCAN": {"on_each_member's_sign": {"agree": 5, "disagree": 0}, "on_each_pair's_order": {"agree": 10, "disagree": 0}, "mean_difference": -0.094, "mean_absolute_difference_as_percent_of_the_mean_size": 14.2, "mean_absolute_difference_in_changes_between_members_as_percent_of_their_mean_size": 29.0}, "RPBE against r²SCAN": {"on_each_member's_sign": {"agree": 5, "disagree": 0}, "on_each_pair's_order": {"agree": 9, "disagree": 0, "too_close_to_tell": 1}, "mean_difference": 0.316, "mean_absolute_difference_as_percent_of_the_mean_size": 22.7, "mean_absolute_difference_in_changes_between_members_as_percent_of_their_mean_size": 14.4}}}, {"quantity": "activation energy of that mover's dilute flux in the easiest direction less the perfect crystal's, in eV (with the segregation energy counted)", "methods_and_checks": ["r²SCAN forms and saddles in the DFT code, from a learned potential's search, with the other methods as single points on those structures, scaled to their own lattices. They're at 0 K, with one defect in a small periodic cell. Each activation energy counts from the lowest state in its own cell, so a boundary that binds the mover can have a higher one than the crystal and still carry more. H, B, C, N and O were made to travel only as interstitials. This sort missed its lab check, of activation energies in metals. Differences between guests in one metal were off by 0.41 eV, or 148% of their measured size. Differences between metals' self-diffusion were off by 0.50 eV, or 54% of their measured size. Most guests' measurements are of the triple product, which includes segregation, and were compared with the route's top over the guest in the perfect crystal. The median of three of our higher-energy boundaries stood for a polycrystal. Each was taken in its easiest direction, though a real polycrystal needs the harder ones too."], "members": [{"member": "Σ3 (112)[1-10] symmetric tilt boundary", "r²SCAN": -0.97, "PBEsol": -0.59, "RPBE": -0.67}, {"member": "Σ5 (310)[001] symmetric tilt boundary", "r²SCAN": -3.4, "PBEsol": -3.26, "RPBE": -2.87}, {"member": "Σ3 (111)[1-10] symmetric tilt boundary", "r²SCAN": -4.1, "PBEsol": -3.71, "RPBE": -3.49}, {"member": "Σ9 (114)[1-10] symmetric tilt boundary", "r²SCAN": -4.0, "PBEsol": -3.81, "RPBE": -3.38}, {"member": "Σ5 (210)[001] symmetric tilt boundary", "note": "For Ar in place of Mo, with one Mo vacancy, at the boundary: in this narrow cell it can travel through its periodic image, by a closed row of displaced atoms or by leaving a part of itself behind, which is no lone defect's route. Such forms, and the hops whose proposed paths do so, were set aside. For Ar as an interstitial, or on a site beside an interstitial Mo atom, at the boundary: in this narrow cell it can travel through its periodic image, by a closed row of displaced atoms or by leaving a part of itself behind, which is no lone defect's route. Such forms, and the hops whose proposed paths do so, were set aside. ", "r²SCAN": -4.12, "PBEsol": -3.83, "RPBE": -3.52}], "agreement": {"margin": 0.05, "all methods": {"on_each_member's_sign": {"agree": 5, "disagree": 0}, "on_each_pair's_order": {"agree": 7, "disagree": 1, "too_close_to_tell": 2}}, "PBEsol against r²SCAN": {"on_each_member's_sign": {"agree": 5, "disagree": 0}, "on_each_pair's_order": {"agree": 7, "disagree": 1, "too_close_to_tell": 2}, "mean_difference": 0.278, "mean_absolute_difference_as_percent_of_the_mean_size": 8.4, "mean_absolute_difference_in_changes_between_members_as_percent_of_their_mean_size": 9.9}, "RPBE against r²SCAN": {"on_each_member's_sign": {"agree": 5, "disagree": 0}, "on_each_pair's_order": {"agree": 9, "disagree": 0, "too_close_to_tell": 1}, "mean_difference": 0.532, "mean_absolute_difference_as_percent_of_the_mean_size": 16.0, "mean_absolute_difference_in_changes_between_members_as_percent_of_their_mean_size": 10.3}}}]}